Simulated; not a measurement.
{"material": "Fm-3m NiSi₂(110) on C2/c NdB₃O₆(10-1)", "family": "metals on semiconductors and insulators", "design": {"substrate": "NdB3O6", "film": "NiSi2", "fit": 1}, "method": "One abrupt interface between two stoichiometric slabs in vacuum, at 0 K, with the film strained to the substrate. Indices are on the axes of each space group's standard setting. Each crystal was relaxed beforehand in r²SCAN+rVV10 in VASP. The learned potential PET-MAD ranked its faces and endings, and with D3 chose the arrangement, and but for magnetic metals and some other magnets set the film's thinning and inner displacements and each slab's far face, which DFT holds as they are. r²SCAN+rVV10 in our DFT code (PAW, 480 eV, dipole correction) relaxed up to 6 Å on each side of the interface, and the same atoms of each slab alone, for up to three pairs of endings. The values are those of the pair with the highest work of separation less the cost of its two cuts, which is the potential's less what the bare slabs gain in DFT. Band edges are those of the unstrained bulk crystals in HSE06, plus any spin–orbit shift from r²SCAN in VASP, lined up by the atoms' potentials in each slab's middle, and followed to the interface along any field there.", "check_against_measurements": {"summary": "The barriers were compared with published measurements on 249 pairs, whatever face was measured and with a pair's two barriers related by its measured gap, and were 0.45 eV off for electrons and 0.53 for holes (root mean square), with the largest misses on wide gaps. Their differences between two substrates under one metal beat predicting none, though for electrons only narrowly without the gaps of over 5 eV, but those between two metals on one substrate didn't: they were 0.44 eV off against 0.38, though 70% of those measured at 0.2 eV or more had the right sign. The works were compared with those of 62 pairs, mostly from liquid drops on ceramics or glass and then raised by 28% (the median by which the solid metals' calculated surface energies exceed their liquids' measured surface tensions), and were 0.76 J/m² too high on average, most of all on nitrides, SiC and diamond, and their differences were worse than predicting none (1.04 against 0.54 J/m²). The dipole is unchecked. Where two metals' barriers were calculated to differ by 0.65 eV or more, the measured difference was typically a third of that, so a ranking of metals is the calculation's, and may not hold in real contacts. The 25 electron barriers that were calculated at 0.6 eV or less, with 1.5 eV or more for holes, were 0.5 eV too low on average. About a fifth of the library was added after this comparison: most of its magnets, ordered alloys and semimetals, every crystal of over 24 atoms, and those with Pr, Nd or a noble gas. Eleven electron barriers with those metals, seven of them Cr's, were then 0.77 eV off, or 0.43 without Cr on BN, which was 2.2 eV too low. Three more were stopped unfinished.", "properties": {"electron barrier": {"bar": "missed, with an error in a change of substrate of 0.63 eV, against a bar of 0.40 and 1.31 for predicting no change", "least_change_taken_as_resolved": "0.65 eV"}, "hole barrier": {"bar": "missed, with an error in a change of substrate of 0.80 eV, against a bar of 0.40 and 1.71 for predicting no change", "least_change_taken_as_resolved": "0.8 eV"}}, "failed": {"a barrier's change between two metals on one substrate": "an error of 0.44 eV, against a bar of 0.40 and 0.38 for predicting no change", "work of separation": "an error in a change of 1.04 J/m², against a bar of 0.45 and 0.54 for predicting no change"}}, "known_limit": "Against measurements of liquid metals on crystals with a gap, this method's works of separation did worse than predicting no change. They are those of ideal, clean faces, and can be many times the measured ones, above all on diamond, SiC and nitrides.", "warnings": ["The 4f electrons of Nd are held in the core, as for a trivalent atom, by pslibrary's PAW files with an added f projector that was set by agreement with VASP.", "In real NdB₃O₆, 4f levels can lie inside this gap, which may then be narrower by half an eV or more, and neither code has them.", "Nothing tests how far the two crystals would react in time, or whether this interface could be grown. Other faces, endings or oxygen contents can give very different values."], "caution": "Some of these results are doubtful; see the notes after them.", "substrate": {"formula": "NdB3O6", "space_group": "C2/c", "lattice_lengths_A": [9.736, 8.083, 6.314], "face": "(10-1)", "cells_in_the_ending": 1, "outer_planes_before_relaxing": "B₂O₄, O₂ at 0.6 Å, Nd₂B₂ at 0.9 Å, O₂ at 1.2 Å", "on_the_relaxed_bare_face": "each element's outermost atom lies at a depth of 0.0 Å for O, 0.1 Å for B and 0.9 Å for Nd", "hse06_gap_eV": 7.45, "r2scan_rvv10_gap_without_spin_orbit_coupling_eV": 6.28, "spin_orbit_coupling_included": true, "bare_ionisation_energy_eV": 7.73, "bare_electron_affinity_eV": 0.28}, "film": {"formula": "NiSi2", "space_group": "Fm-3m", "lattice_lengths_A": [5.375, 5.375, 5.375], "face": "(110)", "cells_in_the_ending": 1, "outer_planes_before_relaxing": "NiSi₂, NiSi₂ at 1.9 Å", "on_the_relaxed_bare_face": "each element's outermost atom lies at a depth of 0.0 Å for Si and 0.1 Å for Ni", "note": "The lattice lengths are the unstrained crystal's, and the bare levels the strained film's.", "bare_work_function_eV": 4.79}, "fit": "6 cells of NiSi₂(110) on 2 of NdB₃O₆(10-1), with [1-10] along [101], in 127.4 Å² and 366 atoms; the film is strained by +3.7% and +0.3% in the plane and −1.0% along its normal", "values": {"electron_barrier_eV": 4.2, "hole_barrier_eV": 3.25, "work_of_separation_J_per_m2": 0.43, "shortest_distance_across_A": 2.74, "interface_dipole_eV": 0.31}, "standard_errors": {}, "definitions": {"electron_barrier_eV": "The substrate's conduction edge less the Fermi level.", "hole_barrier_eV": "The Fermi level less the substrate's valence edge.", "work_of_separation_J_per_m2": "The energy to part the interface into two relaxed slabs, with the film still strained.", "shortest_distance_across_A": "The shortest distance between an atom of the substrate and one of the film.", "interface_dipole_eV": "How far joining raises the film's levels against the substrate's, from where a common vacuum level puts them."}, "search": ["the learned potential PET-MAD, with D3's dispersion, relaxed 32 placings, and has a work of separation of 0.41 J/m² for this one", "NdB₃O₆ ends, before relaxing and in one cell of its face, in B₂O₄, O₂ at 0.6 Å, Nd₂B₂ at 0.9 Å, O₂ at 1.2 Å", "NiSi₂ ends, before relaxing and in one cell of its face, in NiSi₂, NiSi₂ at 1.9 Å", "the potential has no spin, and was given La in place of Nd"], "other_endings": [], "bonding": "shortest distance across 2.74 Å (Ni–O, the film's atom first); contacts within 1.17 times their covalent radii and 0.7 Å of both atoms' shortest: Si–Nd 3.1 per nm² at 3.58–3.59 Å", "structure": {"cell_A": [[7.883, 0.0, 0.0], [0.0, 16.165, 0.0], [0.0, 0.0, 44.8]], "symbols": "O O O O B B O O Nd Nd B B O O B B O O O O O O O O B B O O Nd Nd B B O O B B O O O O O O O O B B O O Nd Nd B B O O B B O O O O O O O O B B O O Nd Nd B B O O B B O O O O O O O O B B O O Nd Nd B B O O B B O O O O O O O O B B O O Nd Nd B B O O B B O O O O O O O O B B O O Nd Nd B B O O B B O O O O O O O O B B O O Nd Nd B B O O B B O O O O O O O O B B O O Nd Nd B B O O B B O O O O O O O O B B O O Nd Nd B B O O B B O O O O O O O O B B O O Nd Nd B B O O B B O O O O O O O O B B O O Nd Nd B B O O B B O O O O Ni Si Si Ni Si Si Ni Si Si Ni Si Si Ni Si Si Ni Si Si Ni Si Si Ni Si Si Ni Si Si Ni Si Si Ni Si Si Ni Si Si Ni Si Si Ni Si Si Ni Si Si Ni Si Si Ni Si Si Ni Si Si Ni Si Si Ni Si Si Ni Si Si Ni Si Si Ni Si Si Ni Si Si Ni Si Si Ni Si Si Ni Si Si Ni Si Si Ni Si Si Ni Si Si Ni Si Si Ni Si Si Ni Si Si Ni Si Si Ni Si Si Ni Si Si Ni Si Si Ni Si Si Ni Si Si Ni Si Si Ni Si Si Ni Si Si", "substrate_atoms": 240, "positions_from_the_learned_potential_A": [[3.42, 3.25, 6.59], [7.36, 0.78, 6.59], [5.7, 2.52, 6.56], [1.75, 1.52, 6.56], [4.79, 3.52, 6.66], [0.85, 0.52, 6.67], [1.14, 7.27, 6.83], [5.07, 4.85, 6.81], [2.7, 5.58, 7.47], [6.64, 6.54, 7.46], [2.64, 2.27, 7.37], [6.58, 1.77, 7.37], [0.3, 4.73, 7.6], [4.25, 7.38, 7.61], [4.46, 0.55, 8.05], [0.52, 3.49, 8.04], [3.51, 1.51, 8.28], [7.45, 2.53, 8.28], [5.8, 0.88, 8.35], [1.86, 3.16, 8.35], [7.64, 7.17, 9.76], [3.7, 4.95, 9.76], [2.05, 6.54, 9.78], [5.99, 5.58, 9.79], [1.1, 7.53, 9.99], [5.04, 4.6, 10.0], [5.28, 3.35, 10.35], [1.33, 0.69, 10.35], [6.85, 1.59, 10.6], [2.9, 2.45, 10.6], [6.86, 6.3, 10.69], [2.92, 5.82, 10.69], [4.49, 0.69, 10.96], [0.55, 3.35, 10.96], [0.79, 4.59, 11.36], [4.73, 7.54, 11.36], [7.72, 5.56, 11.58], [3.78, 6.56, 11.58], [2.14, 4.93, 11.61], [6.08, 7.19, 11.61], [3.91, 3.15, 12.93], [7.85, 0.89, 12.93], [6.21, 2.52, 12.95], [2.27, 1.52, 12.95], [5.26, 3.51, 13.15], [1.32, 0.54, 13.15], [1.55, 7.36, 13.52], [5.49, 4.76, 13.52], [3.14, 5.63, 13.84], [7.08, 6.49, 13.84], [3.14, 2.26, 13.84], [7.08, 1.78, 13.84], [0.79, 4.76, 14.16], [4.73, 7.36, 14.16], [4.96, 0.54, 14.54], [1.02, 3.51, 14.54], [4.01, 1.52, 14.73], [0.07, 2.52, 14.73], [6.31, 0.89, 14.75], [2.37, 3.15, 14.75], [0.2, 7.19, 16.08], [4.14, 4.93, 16.08], [2.5, 6.56, 16.1], [6.44, 5.56, 16.1], [1.55, 7.55, 16.29], [5.49, 4.58, 16.29], [5.72, 3.32, 16.67], [1.78, 0.72, 16.67], [7.31, 1.59, 16.99], [3.37, 2.45, 16.99], [7.31, 6.3, 16.99], [3.37, 5.82, 16.99], [4.96, 0.72, 17.31], [1.02, 3.32, 17.31], [1.25, 4.58, 17.68], [5.19, 7.55, 17.68], [0.3, 5.56, 17.88], [4.24, 6.56, 17.88], [2.6, 4.93, 17.9], [6.54, 7.19, 17.9], [4.36, 3.15, 19.41], [0.41, 0.89, 19.41], [6.65, 2.5, 19.39], [2.7, 1.55, 19.39], [5.72, 3.49, 19.58], [1.77, 0.55, 19.58], [2.04, 7.36, 19.89], [5.97, 4.76, 19.88], [3.62, 5.64, 20.25], [7.56, 6.49, 20.25], [3.58, 2.26, 20.29], [7.52, 1.78, 20.3], [1.25, 4.71, 20.5], [5.19, 7.4, 20.5], [5.4, 0.55, 20.93], [1.46, 3.49, 20.95], [4.42, 1.5, 21.19], [0.49, 2.54, 21.2], [6.72, 0.93, 21.24], [2.8, 3.13, 21.23], [0.76, 7.16, 22.52], [4.7, 4.96, 22.52], [3.09, 6.64, 22.63], [7.02, 5.48, 22.63], [2.07, 7.54, 22.89], [6.01, 4.58, 22.89], [6.16, 3.35, 23.4], [2.23, 0.67, 23.36], [7.74, 1.57, 23.54], [3.78, 2.46, 23.52], [7.86, 6.31, 23.48], [3.91, 5.8, 23.49], [5.32, 0.75, 24.07], [1.4, 3.31, 23.96], [1.73, 4.59, 24.17], [5.67, 7.52, 24.17], [0.87, 5.64, 24.38], [4.81, 6.47, 24.38], [3.11, 4.84, 24.24], [7.05, 7.28, 24.24], [3.42, 11.34, 6.59], [7.36, 8.87, 6.59], [5.7, 10.6, 6.56], [1.75, 9.61, 6.56], [4.79, 11.61, 6.66], [0.85, 8.6, 6.67], [1.14, 15.35, 6.83], [5.07, 12.94, 6.81], [2.7, 13.67, 7.47], [6.64, 14.62, 7.46], [2.64, 10.36, 7.37], [6.58, 9.85, 7.37], [0.3, 12.82, 7.6], [4.25, 15.47, 7.61], [4.46, 8.63, 8.05], [0.52, 11.57, 8.04], [3.51, 9.59, 8.28], [7.45, 10.61, 8.28], [5.8, 8.96, 8.35], [1.86, 11.25, 8.35], [7.64, 15.25, 9.76], [3.7, 13.03, 9.76], [2.05, 14.63, 9.78], [5.99, 13.66, 9.79], [1.1, 15.61, 9.99], [5.04, 12.68, 10.0], [5.28, 11.43, 10.35], [1.33, 8.77, 10.35], [6.85, 9.68, 10.6], [2.9, 10.53, 10.6], [6.86, 14.39, 10.69], [2.92, 13.9, 10.69], [4.49, 8.77, 10.96], [0.55, 11.43, 10.96], [0.79, 12.67, 11.36], [4.73, 15.62, 11.36], [7.72, 13.65, 11.58], [3.78, 14.64, 11.58], [2.14, 13.02, 11.61], [6.08, 15.27, 11.61], [3.91, 11.23, 12.93], [7.85, 8.97, 12.93], [6.21, 10.6, 12.95], [2.27, 9.61, 12.95], [5.26, 11.59, 13.15], [1.32, 8.62, 13.15], [1.55, 15.45, 13.52], [5.49, 12.84, 13.52], [3.14, 13.72, 13.84], [7.08, 14.57, 13.84], [3.14, 10.34, 13.84], [7.08, 9.86, 13.84], [0.79, 12.84, 14.16], [4.73, 15.45, 14.16], [4.96, 8.62, 14.54], [1.02, 11.59, 14.54], [4.01, 9.61, 14.73], [0.07, 10.6, 14.73], [6.31, 8.97, 14.75], [2.37, 11.23, 14.75], [0.2, 15.27, 16.08], [4.14, 13.02, 16.08], [2.5, 14.64, 16.1], [6.44, 13.65, 16.1], [1.55, 15.63, 16.29], [5.49, 12.66, 16.29], [5.72, 11.41, 16.67], [1.78, 8.8, 16.67], [7.31, 9.68, 16.99], [3.37, 10.53, 16.99], [7.31, 14.39, 16.99], [3.37, 13.9, 16.99], [4.96, 8.8, 17.31], [1.02, 11.41, 17.31], [1.25, 12.66, 17.68], [5.19, 15.63, 17.68], [0.3, 13.65, 17.88], [4.24, 14.64, 17.88], [2.6, 13.02, 17.9], [6.54, 15.27, 17.9], [4.36, 11.23, 19.41], [0.42, 8.97, 19.41], [6.65, 10.57, 19.39], [2.71, 9.62, 19.39], [5.71, 11.57, 19.57], [1.78, 8.63, 19.59], [2.04, 15.45, 19.85], [5.98, 12.84, 19.84], [3.62, 13.72, 20.23], [7.56, 14.57, 20.23], [3.58, 10.34, 20.3], [7.52, 9.86, 20.29], [1.26, 12.79, 20.48], [5.2, 15.49, 20.48], [5.4, 8.63, 20.95], [1.46, 11.57, 20.94], [4.43, 9.58, 21.19], [0.48, 10.62, 21.19], [6.73, 8.99, 21.23], [2.78, 11.2, 21.24], [0.73, 15.27, 22.48], [4.67, 13.01, 22.48], [3.04, 14.7, 22.56], [6.98, 13.58, 22.56], [2.05, 15.62, 22.83], [5.99, 12.67, 22.83], [6.17, 11.45, 23.36], [2.22, 8.76, 23.4], [7.72, 9.66, 23.52], [3.79, 10.55, 23.54], [7.82, 14.4, 23.43], [3.88, 13.88, 23.43], [5.34, 8.81, 23.96], [1.38, 11.36, 24.08], [1.69, 12.67, 24.17], [5.64, 15.61, 24.17], [0.83, 13.71, 24.29], [4.77, 14.57, 24.29], [3.07, 12.92, 24.19], [7.02, 15.37, 24.19], [1.19, 11.45, 38.12], [3.16, 10.05, 38.24], [3.16, 7.46, 38.24], [3.16, 8.76, 36.21], [1.19, 7.45, 36.36], [1.19, 10.06, 36.37], [1.19, 11.45, 34.45], [3.16, 10.15, 34.44], [3.16, 7.36, 34.44], [3.16, 8.75, 32.58], [1.19, 7.43, 32.58], [1.19, 10.07, 32.58], [1.19, 11.44, 30.7], [3.16, 10.14, 30.72], [3.16, 7.37, 30.72], [3.15, 8.76, 28.92], [1.19, 7.44, 28.78], [1.18, 10.07, 28.78], [1.19, 11.46, 27.01], [3.18, 10.07, 26.93], [3.13, 7.46, 26.95], [1.19, 6.06, 38.12], [3.16, 4.66, 38.24], [3.16, 2.07, 38.24], [3.16, 3.37, 36.21], [1.19, 2.06, 36.36], [1.19, 4.67, 36.37], [1.19, 6.06, 34.45], [3.16, 4.76, 34.44], [3.16, 1.97, 34.44], [3.16, 3.36, 32.58], [1.19, 2.05, 32.58], [1.19, 4.68, 32.58], [1.19, 6.06, 30.7], [3.16, 4.76, 30.72], [3.16, 1.98, 30.72], [3.16, 3.37, 28.93], [1.19, 2.05, 28.8], [1.18, 4.69, 28.78], [1.17, 6.07, 26.99], [3.17, 4.67, 26.96], [3.15, 2.06, 26.94], [1.19, 0.68, 38.12], [3.16, 15.44, 38.24], [3.16, 12.85, 38.24], [3.16, 14.14, 36.21], [1.19, 12.84, 36.36], [1.19, 15.45, 36.37], [1.19, 0.67, 34.45], [3.16, 15.54, 34.44], [3.16, 12.75, 34.44], [3.16, 14.14, 32.58], [1.19, 12.82, 32.58], [1.19, 15.46, 32.58], [1.19, 0.68, 30.72], [3.16, 15.54, 30.73], [3.16, 12.74, 30.73], [3.17, 14.14, 28.97], [1.2, 12.83, 28.79], [1.2, 15.46, 28.81], [1.18, 0.67, 27.03], [3.14, 15.42, 26.94], [3.18, 12.88, 26.95], [5.13, 11.45, 38.12], [7.11, 10.05, 38.24], [7.11, 7.46, 38.24], [7.1, 8.76, 36.21], [5.13, 7.45, 36.36], [5.13, 10.06, 36.37], [5.13, 11.45, 34.45], [7.1, 10.15, 34.44], [7.1, 7.36, 34.44], [7.1, 8.75, 32.58], [5.13, 7.43, 32.58], [5.13, 10.07, 32.58], [5.13, 11.44, 30.72], [7.1, 10.14, 30.72], [7.1, 7.37, 30.72], [7.1, 8.75, 28.93], [5.13, 7.44, 28.78], [5.13, 10.07, 28.79], [5.12, 11.46, 27.03], [7.09, 10.07, 26.93], [7.11, 7.46, 26.96], [5.13, 6.06, 38.12], [7.11, 4.66, 38.24], [7.11, 2.07, 38.24], [7.1, 3.37, 36.21], [5.13, 2.06, 36.36], [5.13, 4.67, 36.37], [5.13, 6.06, 34.45], [7.1, 4.76, 34.44], [7.1, 1.97, 34.44], [7.1, 3.36, 32.58], [5.13, 2.05, 32.58], [5.13, 4.68, 32.58], [5.13, 6.06, 30.7], [7.1, 4.75, 30.72], [7.1, 1.98, 30.72], [7.1, 3.37, 28.92], [5.13, 2.05, 28.78], [5.13, 4.69, 28.78], [5.11, 6.07, 26.98], [7.08, 4.67, 26.95], [7.12, 2.06, 26.94], [5.13, 0.68, 38.12], [7.11, 15.44, 38.24], [7.11, 12.85, 38.24], [7.1, 14.14, 36.21], [5.13, 12.84, 36.36], [5.13, 15.45, 36.37], [5.13, 0.67, 34.45], [7.1, 15.54, 34.44], [7.1, 12.75, 34.44], [7.1, 14.14, 32.58], [5.13, 12.82, 32.58], [5.13, 15.46, 32.58], [5.13, 0.68, 30.7], [7.1, 15.54, 30.73], [7.1, 12.74, 30.73], [7.11, 14.15, 28.97], [5.15, 12.83, 28.81], [5.14, 15.46, 28.78], [5.13, 0.67, 27.01], [7.12, 15.41, 26.95], [7.08, 12.87, 26.94]], "relaxed_positions_A": [[3.42, 3.25, 6.59], [7.36, 0.78, 6.59], [5.7, 2.52, 6.56], [1.75, 1.52, 6.56], [4.79, 3.52, 6.66], [0.85, 0.52, 6.67], [1.14, 7.27, 6.83], [5.07, 4.85, 6.81], [2.7, 5.58, 7.47], [6.64, 6.54, 7.46], [2.64, 2.27, 7.37], [6.58, 1.77, 7.37], [0.3, 4.73, 7.6], [4.25, 7.38, 7.61], [4.46, 0.55, 8.05], [0.52, 3.49, 8.04], [3.51, 1.51, 8.28], [7.45, 2.53, 8.28], [5.8, 0.88, 8.35], [1.86, 3.16, 8.35], [7.64, 7.17, 9.76], [3.7, 4.95, 9.76], [2.05, 6.54, 9.78], [5.99, 5.58, 9.79], [1.1, 7.53, 9.99], [5.04, 4.6, 10.0], [5.28, 3.35, 10.35], [1.33, 0.69, 10.35], [6.85, 1.59, 10.6], [2.9, 2.45, 10.6], [6.86, 6.3, 10.69], [2.92, 5.82, 10.69], [4.49, 0.69, 10.96], [0.55, 3.35, 10.96], [0.79, 4.59, 11.36], [4.73, 7.54, 11.36], [7.72, 5.56, 11.58], [3.78, 6.56, 11.58], [2.14, 4.93, 11.61], [6.08, 7.19, 11.61], [3.91, 3.15, 12.93], [7.85, 0.89, 12.93], [6.21, 2.52, 12.95], [2.27, 1.52, 12.95], [5.26, 3.51, 13.15], [1.32, 0.54, 13.15], [1.55, 7.36, 13.52], [5.49, 4.76, 13.52], [3.14, 5.63, 13.84], [7.08, 6.49, 13.84], [3.14, 2.26, 13.84], [7.08, 1.78, 13.84], [0.79, 4.76, 14.16], [4.73, 7.36, 14.16], [4.96, 0.54, 14.54], [1.02, 3.51, 14.54], [4.01, 1.52, 14.73], [0.07, 2.52, 14.73], [6.31, 0.89, 14.75], [2.37, 3.15, 14.75], [0.2, 7.19, 16.08], [4.14, 4.93, 16.08], [2.5, 6.56, 16.1], [6.44, 5.56, 16.1], [1.55, 7.55, 16.29], [5.49, 4.58, 16.29], [5.72, 3.32, 16.67], [1.78, 0.72, 16.67], [7.31, 1.59, 16.99], [3.37, 2.45, 16.99], [7.31, 6.3, 16.99], [3.37, 5.82, 16.99], [4.96, 0.72, 17.31], [1.02, 3.32, 17.31], [1.25, 4.58, 17.68], [5.19, 7.55, 17.68], [0.3, 5.56, 17.88], [4.24, 6.56, 17.88], [2.6, 4.93, 17.9], [6.54, 7.19, 17.9], [4.34, 3.15, 19.32], [0.39, 0.89, 19.31], [6.64, 2.5, 19.29], [2.69, 1.55, 19.3], [5.7, 3.5, 19.48], [1.76, 0.54, 19.47], [2.01, 7.35, 19.78], [5.95, 4.77, 19.78], [3.61, 5.65, 20.17], [7.56, 6.47, 20.17], [3.56, 2.26, 20.2], [7.51, 1.79, 20.2], [1.27, 4.73, 20.44], [5.21, 7.39, 20.44], [5.39, 0.54, 20.86], [1.46, 3.5, 20.87], [4.41, 1.49, 21.1], [0.48, 2.54, 21.1], [6.72, 0.94, 21.15], [2.79, 3.11, 21.15], [0.73, 7.14, 22.33], [4.67, 4.98, 22.33], [3.05, 6.65, 22.45], [6.99, 5.48, 22.45], [2.03, 7.55, 22.69], [5.97, 4.57, 22.69], [6.1, 3.33, 23.17], [2.18, 0.68, 23.2], [7.7, 1.58, 23.34], [3.74, 2.45, 23.35], [7.83, 6.31, 23.32], [3.89, 5.81, 23.32], [5.32, 0.79, 23.98], [1.39, 3.28, 23.81], [1.71, 4.57, 24.0], [5.65, 7.55, 24.0], [0.84, 5.62, 24.21], [4.78, 6.5, 24.21], [3.09, 4.81, 24.05], [7.03, 7.31, 24.05], [3.42, 11.34, 6.59], [7.36, 8.87, 6.59], [5.7, 10.6, 6.56], [1.75, 9.61, 6.56], [4.79, 11.61, 6.66], [0.85, 8.6, 6.67], [1.14, 15.35, 6.83], [5.07, 12.94, 6.81], [2.7, 13.67, 7.47], [6.64, 14.62, 7.46], [2.64, 10.36, 7.37], [6.58, 9.85, 7.37], [0.3, 12.82, 7.6], [4.25, 15.47, 7.61], [4.46, 8.63, 8.05], [0.52, 11.57, 8.04], [3.51, 9.59, 8.28], [7.45, 10.61, 8.28], [5.8, 8.96, 8.35], [1.86, 11.25, 8.35], [7.64, 15.25, 9.76], [3.7, 13.03, 9.76], [2.05, 14.63, 9.78], [5.99, 13.66, 9.79], [1.1, 15.61, 9.99], [5.04, 12.68, 10.0], [5.28, 11.43, 10.35], [1.33, 8.77, 10.35], [6.85, 9.68, 10.6], [2.9, 10.53, 10.6], [6.86, 14.39, 10.69], [2.92, 13.9, 10.69], [4.49, 8.77, 10.96], [0.55, 11.43, 10.96], [0.79, 12.67, 11.36], [4.73, 15.62, 11.36], [7.72, 13.65, 11.58], [3.78, 14.64, 11.58], [2.14, 13.02, 11.61], [6.08, 15.27, 11.61], [3.91, 11.23, 12.93], [7.85, 8.97, 12.93], [6.21, 10.6, 12.95], [2.27, 9.61, 12.95], [5.26, 11.59, 13.15], [1.32, 8.62, 13.15], [1.55, 15.45, 13.52], [5.49, 12.84, 13.52], [3.14, 13.72, 13.84], [7.08, 14.57, 13.84], [3.14, 10.34, 13.84], [7.08, 9.86, 13.84], [0.79, 12.84, 14.16], [4.73, 15.45, 14.16], [4.96, 8.62, 14.54], [1.02, 11.59, 14.54], [4.01, 9.61, 14.73], [0.07, 10.6, 14.73], [6.31, 8.97, 14.75], [2.37, 11.23, 14.75], [0.2, 15.27, 16.08], [4.14, 13.02, 16.08], [2.5, 14.64, 16.1], [6.44, 13.65, 16.1], [1.55, 15.63, 16.29], [5.49, 12.66, 16.29], [5.72, 11.41, 16.67], [1.78, 8.8, 16.67], [7.31, 9.68, 16.99], [3.37, 10.53, 16.99], [7.31, 14.39, 16.99], [3.37, 13.9, 16.99], [4.96, 8.8, 17.31], [1.02, 11.41, 17.31], [1.25, 12.66, 17.68], [5.19, 15.63, 17.68], [0.3, 13.65, 17.88], [4.24, 14.64, 17.88], [2.6, 13.02, 17.9], [6.54, 15.27, 17.9], [4.33, 11.24, 19.31], [0.4, 8.97, 19.32], [6.63, 10.58, 19.3], [2.7, 9.62, 19.29], [5.7, 11.59, 19.47], [1.76, 8.62, 19.48], [2.01, 15.44, 19.75], [5.95, 12.85, 19.75], [3.61, 13.73, 20.14], [7.55, 14.56, 20.14], [3.57, 10.34, 20.2], [7.51, 9.87, 20.2], [1.27, 12.81, 20.42], [5.21, 15.48, 20.42], [5.4, 8.63, 20.87], [1.45, 11.58, 20.86], [4.42, 9.58, 21.1], [0.47, 10.64, 21.1], [6.73, 9.01, 21.15], [2.78, 11.18, 21.15], [0.71, 15.26, 22.29], [4.65, 13.03, 22.29], [3.02, 14.7, 22.39], [6.96, 13.59, 22.39], [2.02, 15.62, 22.66], [5.96, 12.67, 22.66], [6.12, 11.44, 23.2], [2.16, 8.79, 23.17], [7.69, 9.67, 23.35], [3.75, 10.54, 23.34], [7.81, 14.4, 23.26], [3.87, 13.88, 23.26], [5.33, 8.84, 23.81], [1.38, 11.33, 23.98], [1.69, 12.65, 24.02], [5.63, 15.63, 24.02], [0.82, 13.7, 24.12], [4.76, 14.59, 24.12], [3.08, 12.89, 24.01], [7.02, 15.4, 24.01], [1.2, 11.46, 38.07], [3.17, 10.06, 38.18], [3.17, 7.46, 38.18], [3.16, 8.76, 36.16], [1.19, 7.45, 36.31], [1.19, 10.07, 36.31], [1.19, 11.45, 34.4], [3.16, 10.15, 34.38], [3.16, 7.36, 34.38], [3.16, 8.76, 32.53], [1.19, 7.44, 32.53], [1.19, 10.07, 32.53], [1.19, 11.44, 30.64], [3.16, 10.13, 30.65], [3.16, 7.37, 30.65], [3.16, 8.75, 28.85], [1.2, 7.43, 28.69], [1.19, 10.07, 28.7], [1.2, 11.46, 26.93], [3.19, 10.08, 26.85], [3.13, 7.47, 26.84], [1.2, 6.07, 38.07], [3.17, 4.67, 38.18], [3.17, 2.08, 38.18], [3.16, 3.37, 36.16], [1.19, 2.07, 36.31], [1.19, 4.68, 36.31], [1.19, 6.06, 34.4], [3.16, 4.76, 34.38], [3.16, 1.98, 34.38], [3.16, 3.37, 32.53], [1.19, 2.05, 32.53], [1.19, 4.69, 32.53], [1.19, 6.06, 30.64], [3.16, 4.75, 30.66], [3.16, 1.99, 30.66], [3.16, 3.37, 28.87], [1.19, 2.06, 28.72], [1.18, 4.69, 28.69], [1.17, 6.06, 26.89], [3.16, 4.67, 26.89], [3.16, 2.06, 26.86], [1.2, 0.68, 38.07], [3.17, 15.44, 38.18], [3.17, 12.85, 38.18], [3.16, 14.15, 36.16], [1.19, 12.84, 36.31], [1.19, 15.45, 36.31], [1.19, 0.68, 34.4], [3.16, 15.54, 34.38], [3.16, 12.75, 34.38], [3.16, 14.14, 32.53], [1.19, 12.83, 32.53], [1.19, 15.46, 32.53], [1.19, 0.68, 30.65], [3.16, 15.54, 30.67], [3.16, 12.75, 30.67], [3.16, 14.14, 28.91], [1.18, 12.83, 28.71], [1.2, 15.45, 28.74], [1.2, 0.66, 26.98], [3.15, 15.41, 26.86], [3.18, 12.87, 26.9], [5.14, 11.46, 38.07], [7.11, 10.06, 38.18], [7.11, 7.46, 38.18], [7.11, 8.76, 36.16], [5.14, 7.45, 36.31], [5.14, 10.07, 36.31], [5.13, 11.45, 34.4], [7.1, 10.15, 34.38], [7.1, 7.36, 34.38], [7.1, 8.76, 32.53], [5.13, 7.44, 32.53], [5.13, 10.07, 32.53], [5.13, 11.44, 30.65], [7.1, 10.14, 30.66], [7.11, 7.37, 30.66], [7.11, 8.75, 28.87], [5.12, 7.43, 28.69], [5.13, 10.06, 28.72], [5.14, 11.46, 26.98], [7.1, 10.06, 26.86], [7.1, 7.45, 26.89], [5.14, 6.07, 38.07], [7.11, 4.67, 38.18], [7.11, 2.08, 38.18], [7.11, 3.37, 36.16], [5.14, 2.07, 36.31], [5.14, 4.68, 36.31], [5.13, 6.06, 34.4], [7.1, 4.76, 34.38], [7.1, 1.98, 34.38], [7.1, 3.37, 32.53], [5.13, 2.05, 32.53], [5.13, 4.69, 32.53], [5.13, 6.06, 30.64], [7.1, 4.75, 30.65], [7.1, 1.99, 30.65], [7.1, 3.37, 28.85], [5.13, 2.05, 28.7], [5.14, 4.69, 28.69], [5.11, 6.07, 26.89], [7.07, 4.65, 26.84], [7.13, 2.04, 26.85], [5.14, 0.68, 38.07], [7.11, 15.44, 38.18], [7.11, 12.85, 38.18], [7.11, 14.15, 36.16], [5.14, 12.84, 36.31], [5.14, 15.45, 36.31], [5.13, 0.68, 34.4], [7.1, 15.54, 34.38], [7.1, 12.75, 34.38], [7.1, 14.14, 32.53], [5.13, 12.83, 32.53], [5.13, 15.46, 32.53], [5.13, 0.68, 30.64], [7.1, 15.54, 30.67], [7.1, 12.75, 30.67], [7.1, 14.14, 28.91], [5.14, 12.84, 28.74], [5.13, 15.46, 28.71], [5.14, 0.67, 26.93], [7.12, 15.42, 26.9], [7.09, 12.87, 26.86]], "largest_force_eV_per_A": 0.03}, "notes_on_the_results": {"warnings": ["The slab of NdB₃O₆ carries a field, by which its levels are put 0.14 eV higher at the interface than in its middle. The values are less sure for that."]}, "run_times": ["structure search with the learned potential PET-MAD and D3 (366 atoms): 1,373 s on 16 vCPUs (Intel Xeon).", "r²SCAN+rVV10 potentials and edges of a bulk crystal in our DFT code (20 atoms): 10 s on 16 vCPUs (AMD EPYC).", "HSE06 band edges of a bulk crystal in our DFT code (20 atoms): 57 s on 16 vCPUs (AMD EPYC).", "r²SCAN+rVV10 relaxation of a slab in our DFT code, 3 runs (126 to 366 atoms): 195 to 2,938 s each on 16 vCPUs (Intel Xeon).", "r²SCAN+rVV10 single point of a slab in our DFT code (366 atoms): 363 s on 60 vCPUs (AMD EPYC).", "r²SCAN+rVV10 single point of a slab in our DFT code, 2 runs (126 to 240 atoms): 113 to 192 s each on 16 vCPUs (Intel Xeon)."]}